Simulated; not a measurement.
{"series": "Nb in silicides, on a non-metal's site", "what_changes": "the host", "about": "These values are gathered from the members' own records, and the series may have further members that aren't given here. A pair of members is compared in the methods that have both. The methods disagree on it if two put it in opposite orders, each by more than any stated margin, and it's otherwise too close to tell if one is within that margin. Signs are counted likewise. A percentage is null where the mean size is within the margin. Agreement between methods doesn't show that they're right.", "quantities": [{"quantity": "the solution energy from the guest's element, with the replaced atom going to its own pure element, in eV", "methods_and_checks": [{"for": ["C49 TiSi₂ (Si site)", "TiSi (Si site)", "TiSi₂ (Si site)", "Ti₅Si₃ (Si site)", "CoSi₂ (Si site)", "NiSi (Si site)", "NiSi₂ (Si site)", "Ni₂Si (Si site)", "Ni₃Si (Si site)", "ZrSi₂ (Si site)", "MoSi₂ (Si site)", "Mo₃Si (Si site)", "CsCl-type RuSi (Si site)", "RhSi (Si site)", "Pd₂Si (Si site)", "TaSi₂ (Si site)", "WSi₂ (Si site)", "IrSi (Si site)"], "about": "Calculated in the DFT code at 0 K, at r²SCAN's structures, which began from a learned potential's search. The other methods are single points. These solution energies haven't been checked against measurements."}, {"for": ["VSi₂ (Si site)", "CoSi (Si site)"], "about": "The other methods are single points. These solution energies haven't been checked against measurements."}], "members": [{"member": "C49 TiSi₂ (Si site)", "r²SCAN": 0.95, "PBEsol": 1.23, "RPBE": 0.93, "optB86b-vdW": 1.03}, {"member": "TiSi (Si site)", "r²SCAN": 3.36, "PBEsol": 3.4, "RPBE": 3.11, "optB86b-vdW": 3.21}, {"member": "TiSi₂ (Si site)", "r²SCAN": 1.43, "PBEsol": 1.73, "RPBE": 1.41, "optB86b-vdW": 1.46}, {"member": "Ti₅Si₃ (Si site)", "r²SCAN": 3.64, "PBEsol": 3.62, "RPBE": 3.38, "optB86b-vdW": 3.41}, {"member": "VSi₂ (Si site)"}, {"member": "CoSi (Si site)"}, {"member": "CoSi₂ (Si site)", "r²SCAN": 0.58, "PBEsol": 0.75, "RPBE": 0.43, "optB86b-vdW": 0.49}, {"member": "NiSi (Si site)", "r²SCAN": 1.84, "PBEsol": 2.02, "RPBE": 1.74, "optB86b-vdW": 1.82}, {"member": "NiSi₂ (Si site)", "r²SCAN": 0.63, "PBEsol": 0.83, "RPBE": 0.57, "optB86b-vdW": 0.61}, {"member": "Ni₂Si (Si site)", "r²SCAN": 1.86, "PBEsol": 2.01, "RPBE": 1.73, "optB86b-vdW": 1.75}, {"member": "Ni₃Si (Si site)", "r²SCAN": 1.08, "PBEsol": 1.2, "RPBE": 0.92, "optB86b-vdW": 0.9}, {"member": "ZrSi₂ (Si site)", "r²SCAN": 1.34, "PBEsol": 1.63, "RPBE": 1.36, "optB86b-vdW": 1.47}, {"member": "MoSi₂ (Si site)", "note": "Its own record lists a doubt.", "r²SCAN": 2.48, "PBEsol": 2.7, "RPBE": 2.37, "optB86b-vdW": 2.38}, {"member": "Mo₃Si (Si site)", "r²SCAN": 2.28, "PBEsol": 2.43, "RPBE": 2.08, "optB86b-vdW": 2.13}, {"member": "CsCl-type RuSi (Si site)", "note": "Its own record lists a doubt.", "r²SCAN": 0.92, "PBEsol": 1.3, "RPBE": 1.04, "optB86b-vdW": 1.03}, {"member": "RhSi (Si site)", "r²SCAN": 2.35, "PBEsol": 2.67, "RPBE": 2.24, "optB86b-vdW": 2.28}, {"member": "Pd₂Si (Si site)", "r²SCAN": 1.99, "PBEsol": 2.29, "RPBE": 1.88, "optB86b-vdW": 1.98}, {"member": "TaSi₂ (Si site)", "r²SCAN": 2.04, "PBEsol": 2.22, "RPBE": 1.92, "optB86b-vdW": 1.96}, {"member": "WSi₂ (Si site)", "note": "Its own record lists a doubt.", "r²SCAN": 2.75, "PBEsol": 2.93, "RPBE": 2.59, "optB86b-vdW": 2.6}, {"member": "IrSi (Si site)", "r²SCAN": 1.4, "PBEsol": 1.73, "RPBE": 1.33, "optB86b-vdW": 1.33}]}]}